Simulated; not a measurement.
{"formula": "Zr2W3Si4", "space_group": "Pnma", "property": "Bader charges", "method": {"name": "r²SCAN, with Bader's analysis of the density", "program": "our DFT code", "known_error": "In our tests on over 100 crystals, our DFT code's and VASP's mean charges of an element differed by 0.01 e in the median, and by about 0.3 e at most, in perchlorates, where our DFT code's match a calculation with all the electrons."}, "notes": ["Sites are numbered by element in the order of the structure's list, and are given only where an element's atoms differ by 0.05 e or more.", "A Bader charge is not an oxidation state: in a salt it's usually smaller, and in an alloy it also counts how the atoms share the space.", "Our own script averages the atoms' charges, and gives any maximum of the density on a bond between two like atoms of a non-metal or metalloid to those atoms.", "Electrons between the atoms, as in an electride, count as an atom's unless the density has a maximum there.", "The values leave out spin–orbit coupling."], "caution": "The crystal's structure or ground state is in some doubt; see the notes after the results.", "structure": {"cell": {"a": 6.596, "b": 12.582, "c": 6.755}, "sites": [["Zr", "8d", 0.0058, 0.093, 0.1697], ["W", "4c", 0.1657, 0.25, 0.4914], ["W", "8d", 0.1686, 0.6241, 0.3357], ["Si", "4c", 0.034, 0.25, 0.8791], ["Si", "4c", 0.2988, 0.25, 0.1386], ["Si", "8d", 0.1656, 0.043, 0.5416]], "relaxed_in": "r²SCAN", "starting_structure": "a guess, made by putting other elements into another crystal's structure, and relaxing or resizing it with learned potentials"}, "values": {"mean_charges_e": {"Zr": 1.49, "W": 0.1, "Si": -0.82}, "charges_of_unlike_sites_e": {"W1": 0.18, "W2": 0.07, "Si1": -0.68, "Si2": -0.86, "Si3": -0.88}, "mean_basin_volumes_Å3": {"Zr": 13.6, "W": 16.6, "Si": 15.8}}, "ground_state": {"method": "r²SCAN", "program": "our DFT code", "energy_above_hull_meV_per_atom": 0, "magnetic_order": "none"}, "notes_on_the_results": {"notes": ["The remaining notes are on the crystal's structure and ground state.", "Learned potentials relaxed some other structures of this formula and put them higher, and DFT didn't calculate them, so one may still be lower."]}, "run_times": {"this_property": ["Our DFT code, r²SCAN single point with Bader charges (36 atoms, 180 k-points): 78 s on 16 vCPUs (Intel Xeon)."]}}